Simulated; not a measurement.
{"reaction": "MoO2Br2 + GeH4 → MoH(O)2Br + GeH3Br", "what": "Exchange of ligands in the gas: Br on Mo changes places with H on the Ge of GeH4.", "about": "One reaction of two uncharged molecules in the gas. The first is a precursor for atomic layer or chemical vapour deposition, a fragment of one or the product of its earlier exchanges, and the other a co-reactant, etchant, by-product or radical that it may meet. Such reactions run where doses overlap, and are only analogues of those on a surface. The reaction was listed by rule, so the same pair may react faster in another way, and its molecules may never have been made. Each is taken as a monomer, though some, such as BH3 and many of Al's, dimerise. Formulas show which atoms are joined, and no multiple bonds.", "method": {"program": "PySCF 2.15.1, in Gaussian basis sets with density fitting. Elements beyond Kr have scalar-relativistic core potentials, and lighter ones no relativity.", "search": "The learned potential OrbMol-v2 searched each molecule's shapes, conformers and spins. It sought the path from random guesses with the bonds half made, and by drawing the free molecules together, and followed each saddle down on both sides. Isomers of one complex are taken to interconvert freely.", "structures": "The lowest few forms of each molecule and the lowest path's saddles were relaxed in ωB97X-D3(BJ), in def2-TZVP with def2-SVP on C and H. So were that path's intermediates, and the reactants' complex and the deepest one where the potential binds them by over 34 kJ/mol, in one whole spin. That functional also gave the harmonic vibrations (by finite differences), the dipoles, the Mayer bond orders and the Hirshfeld charges, whose free atoms are spherical, spin-restricted Hartree–Fock ones.", "energies": "Single points on those structures in def2-TZVPD, with no counterpoise correction. ωB97M-V is the main method, and each molecule has the spin that is lowest in it. Open shells are unrestricted, and so is a singlet saddle, pair's complex or molecule with a partly filled d shell, where ωB97X-D3(BJ) finds that lower. Those states were tested for stability only in that functional, from which the others start. The d⁰ molecules of Cr, Ru and Os were tested too, unless a doubt says otherwise, but are taken as open shells only where all four functionals prefer that by 8 kJ/mol or more, since exact exchange favours it. Other singlet molecules are restricted and untested. r²SCAN has no exact exchange, and usually puts barriers too low. Spin–orbit coupling is left out, but for the levels of free O, OH and halogen atoms, which are from separate first-order PBE0 runs in our DFT code.", "CCSD(T)": "On restricted Hartree–Fock orbitals with a frozen core, in def2-TZVPP, plus MP2's change on going to def2-QZVPP. It isn't extrapolated to a complete basis. Transition metals' outer s and p shells, and the d shells of Ga to Br and In to I, are correlated in these valence bases with no counterpoise correction, which overbinds their saddles and complexes (by up to 26 kJ/mol, or 39%, in a few tests in MP2).", "thermal_terms": "Ideal gases at 1 bar, of rigid rotors with unscaled harmonic vibrations, each in one conformer. The entropy of modes under about 100 cm⁻¹ is damped by Grimme's formula. All the methods share these terms.", "rates": "Transition-state theory from the free reactants over each saddle, with Eckart's tunnelling. That is in series with their meeting, as hard spheres 5 Å across, and with the products' parting, by detailed balance with such a meeting (or for a single product, with its falling apart at kT/h). They're forward rates, in the limit of high pressure, with any complex in a steady state. An error of 10 kJ/mol changes one eightfold at 300 °C. The shared entropies' error can be tenfold too, and isn't in the spread."}, "known_errors": ["Against measurements on small molecules, ωB97M-V missed three of our five marks. Its reaction enthalpies are off by 7 kJ/mol on average (8%) in 27 cases with no transition metal, which passed, and by 20 (24%) in 14 with one, which missed. Its 16 rates of abstraction are off threefold on average, which passed. Its 12 other rates are off twentyfold, and their changes between like cases by 106%, which missed. The worst are its only two of transition metals: Ti(NMe2)4 with NH3 is ten million times too slow, for no known reason, and Fe(CO)4 with H2, which changes spin, 20,000 times too fast. Its 20 activation energies are off by 7 kJ/mol (42%), which missed. In that order CCSD(T), which lacks that Ti case, is off by 6%, 16%, elevenfold, eightfold and 21%. Four more cases have no calculated rate. Nearly all the rates are of silanes and germanes, and none is of Mo, W, Ru, Rh or Ir, nor of an exchange between centres, a silylation, an addition to an oxo or a transfer of O.", "In 47 random cases with a rate, most of them small, a separate search from other random starts gave one over ten times higher in 1 (2%), by 300,000 times, and over ten times lower in 2.", "DFT refines only the potential's lowest saddle for a stage, unless that fails. "], "molecules": {"MoO2Br2": {"spin": "singlet", "reacting_bonds": ["Mo–Br 2.38 Å, order 1.03"], "charges_e": ["Mo +0.83"], "dipole_D": 1.25, "symmetry_number": 2}, "GeH4": {"spin": "singlet", "reacting_bonds": ["Ge–H 1.53 Å, order 0.96"], "charges_e": ["Ge +0.24"], "dipole_D": 0.0, "symmetry_number": 12}, "MoH(O)2Br": {"spin": "singlet", "reacting_bonds": ["Mo–H 1.70 Å, order 0.93"], "charges_e": ["Mo +0.83"], "dipole_D": 1.61, "symmetry_number": 1}, "GeH3Br": {"spin": "singlet", "reacting_bonds": ["Ge–Br 2.30 Å, order 1.01"], "charges_e": ["Ge +0.30"], "dipole_D": 1.96, "symmetry_number": 3}}, "reaction_enthalpy_at_298_K_kJ_mol": {"ωB97M-V": 52.3, "PW6B95-D3(BJ)": 62.6, "PBE0-D3(BJ)": 62.5, "r²SCAN-D4": 72.0, "CCSD(T)": 65.9, "range": "19.7 kJ/mol, 31% of their mean size", "signs": "agree"}, "of_which_zero_point_kJ_mol": 1.3, "reaction_entropy_at_298_K_J_mol_K": 25.1, "ωB97M-V_reaction_free_energy_at_1_bar_kJ_mol": {"100 °C": 42.7, "200 °C": 39.8, "300 °C": 36.9, "400 °C": 34.0}, "paths": [{"whole_spin": "singlet", "tries": 192, "path": "The lowest found. A lower one may exist.", "stages": [{"saddle_between": "the reactants' complex and the products' complex, by descents in DFT", "imaginary_mode_cm-1": "265i", "enthalpy_over_the_free_reactants_at_298_K_kJ_mol": {"ωB97M-V": 119.2, "PW6B95-D3(BJ)": 113.7, "PBE0-D3(BJ)": 110.6, "r²SCAN-D4": 119.9, "CCSD(T)": 118.6, "range": "9.3 kJ/mol, 8% of their mean size", "signs": "agree"}, "of_which_zero_point_kJ_mol": 5.1, "entropy_at_298_K_J_mol_K": -141.9, "parting": ["Mo–Br 2.62 Å, order 0.67", "Ge–H 1.80 Å, order 0.36"], "forming": ["Mo–H 1.78 Å, order 0.53", "Ge–Br 2.64 Å, order 0.48"], "other_bonds_between_the_two": ["Mo–Ge 3.25 Å, order 0.18"], "charge_on_the_first_reactants_atoms_e": -0.15, "structure_Å": "Mo 0.00 0.00 0.00; Br -1.09 1.61 1.46; Br -2.43 -0.31 -0.93; O 1.23 0.86 -0.73; O 0.65 -1.16 1.00; Ge -1.12 -2.41 -1.87; H -2.42 -2.66 -2.65; H -1.01 -3.22 -0.58; H 0.01 -1.09 -1.40; H 0.03 -2.65 -2.85"}], "lowest_complexes_found": [{"what": "the products' complex", "enthalpy_over_the_free_reactants_at_298_K_kJ_mol": {"ωB97M-V": 35.6, "PW6B95-D3(BJ)": 42.4, "PBE0-D3(BJ)": 44.1, "r²SCAN-D4": 56.3, "range": "20.7 kJ/mol, 46% of their mean size", "signs": "agree"}, "entropy_at_298_K_J_mol_K": -124.4, "parting": ["Mo–Br 2.99 Å, order 0.30", "Ge–H 3.56 Å, order 0.00"], "forming": ["Mo–H 1.70 Å, order 0.93", "Ge–Br 2.33 Å, order 0.88"], "charge_on_the_first_reactants_atoms_e": -0.12}]}], "rates": {"°C": [100, 200, 300, 400], "log10_rate_constant_cm3_per_molecule_and_s": {"ωB97M-V": [-30.6, -26.9, -24.5, -22.8], "PW6B95-D3(BJ)": [-29.8, -26.3, -24.0, -22.4], "PBE0-D3(BJ)": [-29.4, -26.0, -23.7, -22.1], "r²SCAN-D4": [-30.7, -27.0, -24.6, -22.8], "CCSD(T)": [-30.5, -26.8, -24.4, -22.7], "range": [1.3, 1.0, 0.9, 0.7]}, "ωB97M-V_log10_chance_per_collision": [-21.0, -17.4, -15.0, -13.4], "ωB97M-V_limited_at_300_°C_by": "a saddle", "ωB97M-V_tunnelling_factor_at_the_highest_saddle": [1.0, 1.0, 1.0, 1.0]}, "run_times": ["search over shapes, conformers and spins, with the learned potential OrbMol-v2, 4 runs (5 atoms): 10 to 17 s each on 4 vCPUs (AMD EPYC, Intel Xeon).", "ωB97X-D3(BJ) relaxations and vibrations, and single points in four functionals, in PySCF, 2 runs (5 atoms): 125 to 280 s each on 8 vCPUs (AMD EPYC).", "ωB97X-D3(BJ) relaxations and vibrations, and single points in four functionals, in PySCF, 2 runs (5 atoms): 24 to 64 s each on 4 vCPUs (AMD EPYC).", "search for a reaction's path, with the learned potential OrbMol-v2, 2 runs (10 atoms): 260 to 344 s each on 16 vCPUs (AMD EPYC).", "ωB97X-D3(BJ) saddle search and vibrations, and single points in four functionals, in PySCF (10 atoms): 2,936 s on 8 vCPUs (Intel Xeon).", "ωB97X-D3(BJ) relaxation of a complex, its vibrations, and single points in four functionals, in PySCF (10 atoms): 1,215 s on 8 vCPUs (Intel Xeon).", "CCSD(T) in a triple-zeta basis, and MP2 in that and a quadruple-zeta one, in PySCF (10 atoms): 2,714 s on 32 vCPUs (AMD EPYC).", "CCSD(T) in a triple-zeta basis, and MP2 in that and a quadruple-zeta one, in PySCF, 2 runs (5 atoms): 313 to 796 s each on 8 vCPUs (AMD EPYC).", "CCSD(T) in a triple-zeta basis, and MP2 in that and a quadruple-zeta one, in PySCF, 2 runs (5 atoms): 44 to 83 s each on 4 vCPUs (AMD EPYC, Intel Xeon)."]}